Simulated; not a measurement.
{"formula": "GaNb2S4", "space_group": "Imm2", "property": "orbital make-up of the electronic states", "method": {"name": "r²SCAN, with Löwdin's projections of the states", "program": "our DFT code", "known_error": "In our tests on 61 crystals, our DFT code and VASP agreed within 0.05 eV on a centre and 1 point on a share nine times in ten, but another choice of orbitals often changes a share by 10 to 60% of itself, and typically moves a centre by 0.1 eV, or by 0.3 for an early metal's d and 0.7 for a metal's p."}, "notes": ["Our DFT code projects the states on free atoms' orbitals, made orthogonal by Löwdin's method, and our own script averages over energy, so counts and shares are approximate.", "A shell's centre is the mean energy of the middle 80% of its filled states, over all its element's atoms, and its marks are the means around their 10% and 90% points. Its count includes its share of the bonds, so a formally empty shell has one too.", "Energies are from the Fermi level, and states are counted down to −17 eV. A shell may have gaps between its marks, so its centre is a mean and needn't be a level. Weight in a distant band can pull a mark far out, and the centre too.", "Densities of states are of both spins, and are converged to about 5%, except beside narrow peaks and in dips. Those at the Fermi level are averaged over about 0.1 eV, so beside a steep edge they take in its tail.", "The rest of the states lies in shells that aren't named, such as most elements' outer s, or in no orbital, as between the atoms. Most metals' empty p shells aren't projected on, so their neighbours' counts and shares take in part of that weight."], "values": {"filled_shells": {"Ga 4s": {"electrons_per_atom": 1.8, "centre_eV": -3.9, "lower_mark_eV": -7.1, "upper_mark_eV": -1.0}, "Ga 4p": {"electrons_per_atom": 1.1, "centre_eV": null, "lower_mark_eV": null, "upper_mark_eV": -1.5}, "Nb 4d": {"electrons_per_atom": 4.1, "centre_eV": null, "lower_mark_eV": null, "upper_mark_eV": -0.3}, "S 3p": {"electrons_per_atom": 4.4, "centre_eV": -3.51, "lower_mark_eV": -5.6, "upper_mark_eV": -1.7}}, "states_at_the_fermi_level_per_eV_per_atom": 0.38, "mean_states_per_eV_per_atom_in_ranges_from_the_fermi_level": {"−1.5 to 0 eV": 0.44, "−0.3 to 0 eV": 0.52, "0 to 0.3 eV": 0.28, "0 to 1.5 eV": 0.11}, "shares_at_the_fermi_level_percent": {"Nb 4d": 72, "S 3p": 19, "Ga 4s": 4, "Ga 4p": 2, "the rest": 4}, "states_at_the_fermi_level_per_eV_per_atom_of_its_element": {"Ga 4s": 0.095, "Ga 4p": 0.049, "Nb 4d": 0.96, "S 3p": 0.13}}, "structure": {"cell": {"a": 3.362, "b": 14.882, "c": 5.807}, "sites": [["Ga", "2a", 0, 0, 0], ["Nb", "4d", 0, 0.2518, 0.0238], ["S", "4d", 0, 0.1452, 0.693], ["S", "4d", 0, 0.3538, 0.6875]], "relaxed_in": "r²SCAN", "starting_structure": "a guess, made by putting other elements into a structure that a learned potential had relaxed, and scaling its cell"}, "ground_state": {"method": "r²SCAN", "program": "our DFT code", "energy_above_hull_meV_per_atom": 98, "magnetic_order": "none"}, "notes_on_the_results": {"notes": ["Part of Ga 4p lies far down, among the s bands, which pull its lower mark down to −13.4 eV, and can pull its centre too, which comes out at −5.54 eV, so neither is given as a value.", "Part of Nb 4d lies far down, among the s bands, which pull its lower mark down to −9.0 eV, and can pull its centre too, which comes out at −2.94 eV, so neither is given as a value.", "Within 1.5 eV of the Fermi level the density of states, per eV and atom and averaged over about 0.1 eV, is highest (0.99) at −0.40 eV. It stays above half of that from −0.58 to −0.12 eV. Within 1.5 eV of the Fermi level it is lowest (0.038) at +1.00 eV."]}, "run_times": {"this_property": ["Our DFT code, r²SCAN single point with density of states (7 atoms, 11×11×11 k-mesh, 20×20×20 k-mesh for the density of states): 64 s on 16 vCPUs (AMD EPYC)."]}}